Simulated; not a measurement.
{"material": "I4/mmm ZrH₂(112) on Pm-3m TlBr(110)", "family": "metals on semiconductors and insulators", "design": {"substrate": "TlBr", "film": "ZrH2", "fit": 1}, "method": "One abrupt interface between two stoichiometric slabs in vacuum, at 0 K, with the film strained to the substrate. Indices are on the axes of each space group's standard setting. Each crystal was relaxed beforehand in r²SCAN+rVV10 in VASP. The learned potential PET-MAD ranked its faces and endings, and with D3 chose the arrangement, and but for magnetic metals and some other magnets set the film's thinning and inner displacements and each slab's far face, which DFT holds as they are. r²SCAN+rVV10 in our DFT code (PAW, 480 eV, dipole correction) relaxed up to 6 Å on each side of the interface, and the same atoms of each slab alone, for up to three pairs of endings. The values are those of the pair with the highest work of separation less the cost of its two cuts, which is the potential's less what the bare slabs gain in DFT. Band edges are those of the unstrained bulk crystals in HSE06, plus any spin–orbit shift, lined up by the atoms' potentials in each slab's middle, and followed to the interface along any field there. The spin–orbit shifts of TlBr are HSE06's own, on that build. They're how far the whole zone's edges move, against the mean potential, when the coupling is turned on.", "check_against_measurements": {"summary": "The barriers were compared with published measurements on 249 pairs, whatever face was measured and with a pair's two barriers related by its measured gap, and were 0.45 eV off for electrons and 0.53 for holes (root mean square), with the largest misses on wide gaps. Their differences between two substrates under one metal beat predicting none, though for electrons only narrowly without the gaps of over 5 eV, but those between two metals on one substrate didn't: they were 0.44 eV off against 0.38, though 70% of those measured at 0.2 eV or more had the right sign. The works were compared with those of 62 pairs, mostly from liquid drops on ceramics or glass and then raised by 28% (the median by which the solid metals' calculated surface energies exceed their liquids' measured surface tensions), and were 0.76 J/m² too high on average, most of all on nitrides, SiC and diamond, and their differences were worse than predicting none (1.04 against 0.54 J/m²). The dipole is unchecked. Where two metals' barriers were calculated to differ by 0.65 eV or more, the measured difference was typically a third of that, so a ranking of metals is the calculation's, and may not hold in real contacts. The 25 electron barriers that were calculated at 0.6 eV or less, with 1.5 eV or more for holes, were 0.5 eV too low on average. About a fifth of the library was added after this comparison: most of its magnets, ordered alloys and semimetals, every crystal of over 24 atoms, and those with Pr, Nd or a noble gas. Eleven electron barriers with those metals, seven of them Cr's, were then 0.77 eV off, or 0.43 without Cr on BN, which was 2.2 eV too low. Three more were stopped unfinished.", "properties": {"electron barrier": {"bar": "missed, with an error in a change of substrate of 0.63 eV, against a bar of 0.40 and 1.31 for predicting no change", "least_change_taken_as_resolved": "0.65 eV"}, "hole barrier": {"bar": "missed, with an error in a change of substrate of 0.80 eV, against a bar of 0.40 and 1.71 for predicting no change", "least_change_taken_as_resolved": "0.8 eV"}}, "failed": {"a barrier's change between two metals on one substrate": "an error of 0.44 eV, against a bar of 0.40 and 0.38 for predicting no change", "work of separation": "an error in a change of 1.04 J/m², against a bar of 0.45 and 0.54 for predicting no change"}}, "known_limit": "Against measurements of liquid metals on crystals with a gap, this method's works of separation did worse than predicting no change. They are those of ideal, clean faces, and can be many times the measured ones, above all on diamond, SiC and nitrides.", "warnings": ["Nothing tests how far the two crystals would react in time, or whether this interface could be grown. Other faces, endings or oxygen contents can give very different values."], "caution": "Some of these results are doubtful; see the notes after them.", "substrate": {"formula": "TlBr", "space_group": "Pm-3m", "lattice_lengths_A": [3.952, 3.952, 3.952], "face": "(110)", "cells_in_the_ending": 1, "outer_planes_before_relaxing": "TlBr, TlBr at 2.8 Å", "on_the_relaxed_bare_face": "each element's outermost atom lies at a depth of 0.0 Å for Br and 0.1 Å for Tl", "hse06_gap_eV": 1.81, "r2scan_rvv10_gap_without_spin_orbit_coupling_eV": 2.19, "spin_orbit_coupling_included": true, "bare_ionisation_energy_eV": 5.91, "bare_electron_affinity_eV": 4.1}, "film": {"formula": "ZrH2", "space_group": "I4/mmm", "lattice_lengths_A": [3.508, 3.508, 4.443], "face": "(112)", "cells_in_the_ending": 1, "outer_planes_before_relaxing": "ZrH₂, ZrH₂ at 1.7 Å", "on_the_relaxed_bare_face": "each element's outermost atom lies at a depth of 0.0 Å for H and 0.3 Å for Zr", "note": "The lattice lengths are the unstrained crystal's, and the bare levels the strained film's.", "bare_work_function_eV": 3.1}, "fit": "4 cells of ZrH₂(112) on 3 of TlBr(110), with [11-1] along [1-11], in 66.3 Å² and 126 atoms; the film is strained by +2.8% and −2.4% in the plane and +0.5% along its normal", "values": {"electron_barrier_eV": null, "hole_barrier_eV": null, "work_of_separation_J_per_m2": 0.95, "shortest_distance_across_A": 2.66, "interface_dipole_eV": null}, "standard_errors": {"electron_barrier_eV": null, "hole_barrier_eV": null, "interface_dipole_eV": null}, "definitions": {"electron_barrier_eV": "The substrate's conduction edge less the Fermi level.", "hole_barrier_eV": "The Fermi level less the substrate's valence edge.", "work_of_separation_J_per_m2": "The energy to part the interface into two relaxed slabs, with the film still strained.", "shortest_distance_across_A": "The shortest distance between an atom of the substrate and one of the film.", "interface_dipole_eV": "How far joining raises the film's levels against the substrate's, from where a common vacuum level puts them.", "standard_errors": "Rough allowances for tied endings, a field in a slab, charge in r²SCAN's bands or a semimetal's gap on the k-mesh. They aren't statistical, and leave out the method's own error."}, "search": ["the learned potential PET-MAD, with D3's dispersion, relaxed 32 placings, and has a work of separation of 1.14 J/m² for this one", "TlBr ends, before relaxing and in one cell of its face, in TlBr, TlBr at 2.8 Å", "ZrH₂ ends, before relaxing and in one cell of its face, in ZrH₂, ZrH₂ at 1.7 Å"], "other_endings": [], "bonding": "shortest distance across 2.66 Å (Zr–Br, the film's atom first); contacts within 1.17 times their covalent radii and 0.7 Å of both atoms' shortest: Zr–Br 4.5 per nm² at 2.66–2.77 Å, Zr–Tl 4.5 per nm² at 3.05–3.38 Å", "structure": {"cell_A": [[3.952, 5.589, 0.0], [-7.905, 5.589, 0.0], [0.0, 0.0, 43.2]], "symbols": "Tl Br Tl Br Tl Br Tl Br Tl Br Tl Br Tl Br Tl Br Tl Br Tl Br Tl Br Tl Br Tl Br Tl Br Tl Br Tl Br Tl Br Tl Br Tl Br Tl Br Tl Br Zr H H Zr H H Zr H H Zr H H Zr H H Zr H H Zr H H Zr H H Zr H H Zr H H Zr H H Zr H H Zr H H Zr H H Zr H H Zr H H Zr H H Zr H H Zr H H Zr H H Zr H H Zr H H Zr H H Zr H H Zr H H Zr H H Zr H H Zr H H", "substrate_atoms": 42, "positions_from_the_learned_potential_A": [[3.94, 5.58, 6.67], [-1.99, 8.39, 6.68], [-3.96, 8.39, 9.42], [-5.94, 5.59, 9.42], [-3.95, 5.59, 12.3], [-1.98, 8.38, 12.3], [-3.95, 8.38, 15.09], [-1.98, 5.59, 15.09], [-3.95, 5.59, 17.89], [-1.98, 8.38, 17.89], [-3.97, 8.46, 20.84], [-1.92, 5.56, 20.79], [-3.85, 4.31, 23.25], [-2.34, 7.88, 23.92], [-0.02, 5.58, 6.67], [1.96, 2.8, 6.68], [-0.01, 2.8, 9.42], [1.97, 5.59, 9.42], [0.0, 0.0, 12.3], [1.98, 2.79, 12.3], [0.0, 2.79, 15.09], [-5.93, 5.59, 15.09], [0.0, 0.0, 17.89], [-5.93, 8.38, 17.89], [0.03, 2.67, 20.66], [-5.9, 5.55, 20.92], [-5.89, 6.51, 24.58], [2.89, 4.53, 24.05], [-3.97, 5.58, 6.67], [-1.99, 2.8, 6.68], [-0.01, 8.39, 9.42], [-1.99, 5.59, 9.42], [0.0, 5.59, 12.3], [-1.98, 2.79, 12.3], [-3.95, 2.79, 15.09], [1.98, 5.59, 15.09], [0.0, 5.59, 17.89], [-1.98, 2.79, 17.89], [-0.0, 8.3, 20.41], [1.97, 5.63, 20.63], [0.25, 6.01, 23.34], [-0.92, 2.99, 23.92], [-1.59, 8.3, 36.16], [-3.62, 3.43, 36.53], [-1.54, 1.97, 36.53], [-2.61, 2.66, 34.85], [1.29, 6.19, 34.71], [-0.58, 7.51, 34.7], [-1.68, 8.17, 33.08], [-3.66, 3.27, 33.1], [-1.69, 1.88, 33.1], [-2.74, 2.48, 31.44], [1.2, 5.98, 31.44], [-0.76, 7.36, 31.44], [-1.81, 7.98, 29.79], [-3.78, 3.09, 29.75], [-1.81, 1.7, 29.75], [-2.83, 2.31, 28.02], [1.09, 5.83, 28.1], [-0.84, 7.19, 28.1], [-1.93, 7.86, 26.56], [-3.91, 3.0, 26.32], [-1.88, 1.51, 26.36], [2.37, 5.5, 36.16], [0.34, 0.64, 36.53], [-5.49, 4.76, 36.53], [-6.56, 5.45, 34.85], [-2.66, 8.98, 34.71], [-4.53, 10.31, 34.7], [2.27, 5.37, 33.08], [0.29, 0.48, 33.1], [-5.64, 4.67, 33.1], [-6.7, 5.27, 31.44], [-2.75, 8.77, 31.44], [3.19, 4.56, 31.44], [2.13, 5.2, 29.8], [0.15, 0.32, 29.77], [-5.76, 4.49, 29.77], [-6.82, 5.14, 28.06], [-2.88, 8.63, 28.12], [3.1, 4.41, 28.14], [2.13, 5.04, 26.56], [0.07, 0.27, 26.43], [-5.83, 4.37, 26.39], [-3.56, 5.5, 36.16], [-1.64, 6.23, 36.53], [0.43, 4.76, 36.53], [-0.63, 5.45, 34.85], [-0.69, 3.39, 34.71], [-2.56, 4.72, 34.7], [-3.66, 5.37, 33.08], [-1.68, 6.06, 33.1], [0.29, 4.67, 33.1], [-0.77, 5.27, 31.44], [-0.78, 3.18, 31.44], [-2.73, 4.56, 31.44], [-3.78, 5.18, 29.78], [-1.8, 5.89, 29.75], [0.17, 4.49, 29.75], [-0.85, 5.11, 28.02], [-0.88, 3.04, 28.08], [-2.78, 4.37, 28.15], [-3.89, 5.03, 26.66], [-1.94, 5.79, 26.36], [0.17, 4.42, 26.34], [0.39, 2.71, 36.16], [2.31, 3.43, 36.53], [-3.52, 7.56, 36.53], [-4.59, 8.25, 34.85], [-4.64, 6.19, 34.71], [-6.51, 7.51, 34.7], [0.29, 2.58, 33.08], [2.27, 3.27, 33.1], [-3.66, 7.47, 33.1], [-4.72, 8.07, 31.44], [-4.73, 5.98, 31.44], [1.22, 1.77, 31.44], [0.16, 2.4, 29.78], [2.12, 3.11, 29.78], [-3.78, 7.28, 29.77], [-4.85, 7.93, 28.07], [-4.88, 5.85, 28.15], [1.08, 1.64, 28.07], [0.02, 2.34, 26.43], [1.99, 3.0, 26.44], [-3.86, 7.13, 26.43]], "relaxed_positions_A": [[3.94, 5.58, 6.67], [-1.99, 8.39, 6.68], [-3.96, 8.39, 9.42], [-5.94, 5.59, 9.42], [-3.95, 5.59, 12.3], [-1.98, 8.38, 12.3], [-3.95, 8.38, 15.09], [-1.98, 5.59, 15.09], [-3.95, 5.59, 17.89], [-1.98, 8.38, 17.89], [-3.92, 8.5, 20.82], [-1.93, 5.57, 20.69], [-3.9, 4.26, 23.35], [-2.43, 7.83, 23.86], [-0.02, 5.58, 6.67], [1.96, 2.8, 6.68], [-0.01, 2.8, 9.42], [1.97, 5.59, 9.42], [0.0, 0.0, 12.3], [1.98, 2.79, 12.3], [0.0, 2.79, 15.09], [-5.93, 5.59, 15.09], [0.0, 0.0, 17.89], [-5.93, 8.38, 17.89], [0.03, 2.66, 20.72], [-5.87, 5.59, 20.9], [-5.87, 6.5, 24.65], [2.85, 4.61, 23.96], [-3.97, 5.58, 6.67], [-1.99, 2.8, 6.68], [-0.01, 8.39, 9.42], [-1.99, 5.59, 9.42], [0.0, 5.59, 12.3], [-1.98, 2.79, 12.3], [-3.95, 2.79, 15.09], [1.98, 5.59, 15.09], [0.0, 5.59, 17.89], [-1.98, 2.79, 17.89], [0.01, 8.36, 20.45], [1.98, 5.61, 20.57], [0.19, 6.05, 23.28], [-0.93, 3.02, 23.88], [-1.62, 8.27, 36.11], [-3.65, 3.4, 36.49], [-1.57, 1.94, 36.48], [-2.64, 2.63, 34.8], [1.26, 6.16, 34.66], [-0.61, 7.48, 34.66], [-1.71, 8.14, 33.04], [-3.69, 3.24, 33.06], [-1.72, 1.85, 33.06], [-2.77, 2.44, 31.4], [1.17, 5.94, 31.4], [-0.79, 7.33, 31.4], [-1.83, 7.95, 29.77], [-3.8, 3.06, 29.72], [-1.83, 1.67, 29.72], [-2.84, 2.28, 27.97], [1.1, 5.8, 28.06], [-0.86, 7.19, 28.06], [-1.95, 7.89, 26.51], [-3.92, 2.97, 26.32], [-1.87, 1.49, 26.35], [2.34, 5.47, 36.11], [0.31, 0.61, 36.49], [-5.52, 4.73, 36.48], [-6.59, 5.42, 34.8], [-2.69, 8.95, 34.66], [-4.56, 10.28, 34.66], [2.24, 5.34, 33.04], [0.27, 0.44, 33.06], [-5.67, 4.64, 33.06], [-6.72, 5.24, 31.4], [-2.78, 8.74, 31.4], [3.17, 4.53, 31.4], [2.11, 5.17, 29.78], [0.14, 0.29, 29.73], [-5.79, 4.46, 29.74], [-6.82, 5.12, 28.02], [-2.9, 8.63, 28.11], [3.11, 4.38, 28.13], [2.17, 5.01, 26.51], [0.08, 0.27, 26.41], [-5.81, 4.37, 26.39], [-3.59, 5.47, 36.11], [-1.67, 6.2, 36.49], [0.4, 4.73, 36.48], [-0.66, 5.42, 34.8], [-0.71, 3.36, 34.66], [-2.59, 4.69, 34.66], [-3.69, 5.34, 33.04], [-1.71, 6.03, 33.06], [0.26, 4.64, 33.06], [-0.8, 5.24, 31.4], [-0.81, 3.15, 31.4], [-2.76, 4.53, 31.4], [-3.81, 5.16, 29.78], [-1.83, 5.86, 29.72], [0.14, 4.47, 29.72], [-0.86, 5.11, 27.97], [-0.9, 3.03, 28.08], [-2.76, 4.35, 28.16], [-3.86, 5.0, 26.64], [-1.94, 5.8, 26.37], [0.19, 4.42, 26.35], [0.36, 2.68, 36.11], [2.28, 3.4, 36.49], [-3.55, 7.53, 36.48], [-4.62, 8.22, 34.8], [-4.67, 6.16, 34.66], [-6.54, 7.48, 34.66], [0.26, 2.55, 33.04], [2.24, 3.24, 33.06], [-3.69, 7.44, 33.06], [-4.75, 8.03, 31.4], [-4.76, 5.94, 31.4], [1.19, 1.74, 31.4], [0.14, 2.37, 29.76], [2.1, 3.08, 29.74], [-3.8, 7.26, 29.73], [-4.86, 7.9, 28.03], [-4.88, 5.83, 28.13], [1.07, 1.63, 28.05], [0.01, 2.35, 26.41], [2.0, 2.97, 26.39], [-3.86, 7.09, 26.44]], "largest_force_eV_per_A": 0.044}, "notes_on_the_results": {"warnings": ["The joined cell has rearranged, moving an atom of Tl in TlBr by 2.5 Å, and another search could end elsewhere.", "The comparison with measurements had no search of the whole zone, and took every spin–orbit shift from r²SCAN, so it doesn't test how the edges of TlBr are found here."], "why_null": "Values of electron_barrier_eV, hole_barrier_eV and interface_dipole_eV that aren't known to be sound are left out."}, "run_times": ["structure search with the learned potential PET-MAD and D3 (126 atoms): 214 s on 16 vCPUs (Intel Xeon).", "r²SCAN+rVV10 potentials and edges of a bulk crystal in our DFT code (2 atoms): 5 s on 16 vCPUs (Intel Xeon).", "HSE06 band edges of a bulk crystal in our DFT code (2 atoms): 5 s on 16 vCPUs (AMD EPYC).", "r²SCAN+rVV10 relaxation of a slab in our DFT code, 3 runs (42 to 126 atoms): 22 to 234 s each on 16 vCPUs (AMD EPYC, Intel Xeon).", "r²SCAN+rVV10 single point of a slab in our DFT code, 3 runs (42 to 126 atoms): 39 to 235 s each on 16 vCPUs (AMD EPYC, Intel Xeon).", "HSE06 band edges of TlBr, at listed points and over the zone, in our DFT code (2 atoms): 7 s on 16 vCPUs (AMD EPYC).", "HSE06 band edges of TlBr over the zone, without and with spin–orbit coupling, each started from r²SCAN, in our DFT code (2 atoms): 58 s on 16 vCPUs (Intel Xeon)."]}